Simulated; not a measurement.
{"series": "Adsorption of InCp on bare oxides", "what_changes": "the oxide", "about": "These values are gathered from the members' own records, and the series may have further members that aren't given here. A pair of members is compared in the methods that have both. The methods disagree on it if two put it in opposite orders, each by more than any stated margin, and it's otherwise too close to tell if one is within that margin. Signs are counted likewise. A percentage is null where the mean size is within the margin. Agreement between methods doesn't show that they're right.", "quantities": [{"quantity": "adsorption energy, in eV", "methods_and_checks": ["Plane-wave PAW DFT, with one adsorbate in a periodic slab's cell. A learned potential proposed the poses, r²SCAN+rVV10 relaxed the best, and the other functionals took its lowest structure, which they relaxed again on metals and left as it was elsewhere, so another form may be lower in them. Each value is for the lowest structure found in which the adsorbate stays whole, counted from the clean slab and the free adsorbate, and is negative for binding. A member that reacted in every start, or in effect in its lowest structure, is missing. Reactions weren't searched for and no barrier was calculated, so a member with no remark on a lower product may be only metastable too. Members can also differ in their cell, as each one's coverage shows, and unlike surfaces in their slab's thickness and in how fully they're ended."], "members": [{"member": "bare wurtzite ZnO(10-10)", "note": "0.7 per nm²; In bonded to the surface's Zn at 2.79 Å, with 4 In–C bonds much stretched; its class is unchecked against measurements; its own record has a doubt", "r²SCAN+rVV10": -2.14, "rev-vdW-DF2": -1.88, "RPBE-D3": -2.2, "HSE06-D3": -2.04, "ωB97M-V": -1.94}, {"member": "bare bixbyite In₂O₃(111)", "note": "0.6 per nm²; In bonded to the surface's In at 2.81 Å, with 2 In–C bonds much stretched; on a denser k-mesh than usual; this state may have a partly filled band, so its energy may depend more than usual on the coverage; its class is unchecked against measurements; its own record has a doubt", "r²SCAN+rVV10": -1.29, "rev-vdW-DF2": -1.36, "RPBE-D3": -0.98}], "agreement": {"margin": 0.05, "all methods": {"on_each_member's_sign": {"agree": 2, "disagree": 0}, "on_each_pair's_order": {"agree": 1, "disagree": 0}}, "rev-vdW-DF2 against r²SCAN+rVV10": {"on_each_member's_sign": {"agree": 2, "disagree": 0}, "on_each_pair's_order": {"agree": 1, "disagree": 0}, "mean_difference": 0.095, "mean_absolute_difference_as_percent_of_the_mean_size": 9.6, "mean_absolute_difference_in_changes_between_members_as_percent_of_their_mean_size": 38.8}, "RPBE-D3 against r²SCAN+rVV10": {"on_each_member's_sign": {"agree": 2, "disagree": 0}, "on_each_pair's_order": {"agree": 1, "disagree": 0}, "mean_difference": 0.125, "mean_absolute_difference_as_percent_of_the_mean_size": 10.8, "mean_absolute_difference_in_changes_between_members_as_percent_of_their_mean_size": 43.5}}}]}